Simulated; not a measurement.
{"series": "Wet etching by water, helped by NH₃, with 3 further water molecules: Si–N(SiH₃)₂, with NH₂ or F on the centre", "what_changes": "the number of F groups on the centre", "about": "These values are gathered from the members' own records, and the series may have further members that aren't given here. A pair of members is compared in the methods that have both. The methods disagree on it if two put it in opposite orders, each by more than any stated margin, and it's otherwise too close to tell if one is within that margin. Signs are counted likewise. A percentage is null where the mean size is within the margin. Agreement between methods doesn't show that they're right.", "quantities": [{"quantity": "the free-energy barrier at 25 °C, in kJ/mol, as the largest rise from the separate reactants, their complex or an intermediate", "methods_and_checks": ["Each cluster is a free molecule, whose name gives the bond that breaks after a dash, or as atoms 1 and 2 of its SMILES, and one step's rate isn't a film's etch rate. The functionals' values are def2-TZVPD single points by PySCF 2.15.1, in SMD water unless another continuum is named, on B3LYP-D4's structures, which a learned potential proposed, and with B3LYP-D4's vibrations. Any CCSD(T) is Psi4 1.11's DLPNO, with MP2's correction to the basis limit and ωB97M-V's solvation. The separate reactants are the cluster alone, and the etchant with its waters, each at 1 mol/L but for water, which is pure. Every method's barrier is along the path whose top is the lowest found by ωB97M-V, though it may start from a minimum beside that path, and every method's highest free energy is on that same path, which needn't be the lowest by the other methods. These calculations missed their check against measurements. ωB97M-V's barriers are 13 kJ/mol (17%) off on average for molecules in water, and order 49 of 53 clearly different pairs rightly, but its differences are about as far off as the measured ones are large. Against films' etch rates it's 27 kJ/mol (30%) off for Si, Ge and their compounds, and 44 (54%) too low for metals' oxides. It orders only 24 of 35 clear pairs of films rightly, and wrongly makes nitride faster than silica in dilute HF, and Ge slower than Si in H₂O₂.", "Water's own path also runs in such a bath, so a barrier above water's doesn't mean that this etchant slows the step."]}, {"quantity": "the path's highest free energy above the separate reactants at 25 °C, in kJ/mol", "methods_and_checks": ["Each cluster is a free molecule, whose name gives the bond that breaks after a dash, or as atoms 1 and 2 of its SMILES, and one step's rate isn't a film's etch rate. The functionals' values are def2-TZVPD single points by PySCF 2.15.1, in SMD water unless another continuum is named, on B3LYP-D4's structures, which a learned potential proposed, and with B3LYP-D4's vibrations. Any CCSD(T) is Psi4 1.11's DLPNO, with MP2's correction to the basis limit and ωB97M-V's solvation. The separate reactants are the cluster alone, and the etchant with its waters, each at 1 mol/L but for water, which is pure. Every method's barrier is along the path whose top is the lowest found by ωB97M-V, though it may start from a minimum beside that path, and every method's highest free energy is on that same path, which needn't be the lowest by the other methods. These calculations missed their check against measurements. ωB97M-V's barriers are 13 kJ/mol (17%) off on average for molecules in water, and order 49 of 53 clearly different pairs rightly, but its differences are about as far off as the measured ones are large. Against films' etch rates it's 27 kJ/mol (30%) off for Si, Ge and their compounds, and 44 (54%) too low for metals' oxides. It orders only 24 of 35 clear pairs of films rightly, and wrongly makes nitride faster than silica in dilute HF, and Ge slower than Si in H₂O₂.", "Water's own path also runs in such a bath, so a barrier above water's doesn't mean that this etchant slows the step."], "members": [{"member": "Si(NH₂)₃–N(SiH₃)₂", "ωB97M-V": 75.6, "PBE0-D3(BJ)": 60.0, "r²SCAN-D4": 51.5, "LC-ωPBE-D3(BJ)": 67.1, "ωB97M-V in C-PCM": 86.9}, {"member": "Si(NH₂)₂F–N(SiH₃)₂", "ωB97M-V": 49.2, "PBE0-D3(BJ)": 45.6, "r²SCAN-D4": 42.8, "LC-ωPBE-D3(BJ)": 48.7, "ωB97M-V in C-PCM": 58.2}, {"member": "Si(NH₂)F₂–N(SiH₃)₂", "ωB97M-V": 34.5, "PBE0-D3(BJ)": 34.3, "r²SCAN-D4": 32.5, "LC-ωPBE-D3(BJ)": 35.4, "ωB97M-V in C-PCM": 40.8}, {"member": "SiF₃–N(SiH₃)₂", "ωB97M-V": 33.0, "PBE0-D3(BJ)": 36.9, "r²SCAN-D4": 30.9, "LC-ωPBE-D3(BJ)": 36.3, "ωB97M-V in C-PCM": 37.3}], "agreement": {"margin": 4.0, "all methods": {"on_each_member's_sign": {"agree": 4, "disagree": 0}, "on_each_pair's_order": {"agree": 5, "disagree": 0, "too_close_to_tell": 1}}, "PBE0-D3(BJ) against ωB97M-V": {"on_each_member's_sign": {"agree": 4, "disagree": 0}, "on_each_pair's_order": {"agree": 5, "disagree": 0, "too_close_to_tell": 1}, "mean_difference": -3.88, "mean_absolute_difference_as_percent_of_the_mean_size": 12.1, "mean_absolute_difference_in_changes_between_members_as_percent_of_their_mean_size": 43.4}, "r²SCAN-D4 against ωB97M-V": {"on_each_member's_sign": {"agree": 4, "disagree": 0}, "on_each_pair's_order": {"agree": 5, "disagree": 0, "too_close_to_tell": 1}, "mean_difference": -8.65, "mean_absolute_difference_as_percent_of_the_mean_size": 18.0, "mean_absolute_difference_in_changes_between_members_as_percent_of_their_mean_size": 49.5}, "LC-ωPBE-D3(BJ) against ωB97M-V": {"on_each_member's_sign": {"agree": 4, "disagree": 0}, "on_each_pair's_order": {"agree": 5, "disagree": 0, "too_close_to_tell": 1}, "mean_difference": -1.2, "mean_absolute_difference_as_percent_of_the_mean_size": 6.9, "mean_absolute_difference_in_changes_between_members_as_percent_of_their_mean_size": 25.8}, "ωB97M-V in C-PCM against ωB97M-V": {"on_each_member's_sign": {"agree": 4, "disagree": 0}, "on_each_pair's_order": {"agree": 5, "disagree": 0, "too_close_to_tell": 1}, "mean_difference": 7.73, "mean_absolute_difference_as_percent_of_the_mean_size": 16.1, "mean_absolute_difference_in_changes_between_members_as_percent_of_their_mean_size": 16.6}}}]}